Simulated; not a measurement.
{"material": "amorphous Si₆₇Y₃₃ oxynitride with 29% N", "family": "silicate, aluminate and oxynitride glasses", "design": {"Al": 0, "Mg": 0, "Sr": 0, "La": 0, "Y": 33, "Sc": 0, "Ta": 0, "Ti": 0, "nitrogen": 29}, "nominal_atomic_percent": {"Si": 25.74, "Y": 12.68, "O": 43.72, "N": 17.86}, "method": "One small cell of this glass, which a learned potential quenched from the melt. r²SCAN in the DFT code relaxed the atoms without spin, in a cell whose volume the potential had set, and HSE06 was run on the result. A gap lies between a cell's highest filled and lowest empty levels at Γ, so tail and defect states count. The formation energy is from the elements' crystals and O₂ and N₂ molecules, with no correction. The quench is many orders of magnitude faster than any real melt's, and the glass has no hydrogen or pores, so a deposited film may be denser or lighter. This composition may crystallise, unmix or lose nitrogen when it is really melted.", "check_against_measurements": "None of these values has been checked against measurements.", "atoms_in_the_cell": {"N": 14, "O": 34, "Si": 20, "Y": 10}, "shows_crystalline_order": false, "formation_energy_ev_per_atom": -2.622, "r2scan_gap_ev": 3.351, "hse06_gap_ev": 4.282, "relaxation": {"converged": true, "steps": 6, "energy_change_ev": -0.103, "largest_force_left_ev_per_angstrom": 0.049}, "structure_from_the_learned_potential": {"cubic_cell_side_angstrom": 10.068, "positions_angstrom": {"N": [[2.958, 5.507, 2.744], [5.077, 6.472, 6.585], [6.813, 0.231, 9.335], [9.123, 9.238, 7.827], [5.068, 1.847, 7.738], [7.596, 1.516, 6.966], [3.372, 4.238, 7.981], [1.907, 5.496, 0.109], [1.501, 2.73, 9.706], [6.021, 8.427, 1.208], [5.193, 6.123, 1.301], [3.661, 0.14, 9.37], [3.104, 8.078, 1.087], [6.91, 6.888, 8.954]], "O": [[6.599, 4.057, 6.962], [6.433, 0.282, 4.718], [10.047, 4.319, 5.582], [8.015, 5.914, 4.523], [0.9, 4.013, 2.483], [1.929, 2.043, 4.231], [6.407, 1.137, 1.823], [0.641, 9.461, 3.343], [5.225, 8.968, 7.628], [3.426, 0.679, 2.122], [1.085, 0.044, 5.826], [2.513, 1.79, 6.881], [1.11, 7.907, 9.158], [9.418, 1.498, 8.855], [3.645, 0.186, 5.013], [9.013, 8.67, 5.09], [3.803, 3.785, 0.672], [9.297, 6.662, 6.797], [8.4, 9.341, 1.559], [4.407, 7.925, 3.421], [3.428, 6.881, 8.535], [5.276, 3.843, 2.771], [4.102, 3.326, 5.503], [1.411, 0.088, 0.66], [9.243, 2.503, 1.11], [2.576, 6.003, 5.977], [7.989, 6.318, 1.167], [7.078, 7.952, 6.454], [6.899, 2.72, 4.454], [9.007, 1.147, 4.579], [0.64, 6.75, 1.908], [6.9, 3.035, 9.366], [0.448, 6.579, 4.401], [9.341, 4.338, 9.221]], "Si": [[9.441, 5.77, 5.343], [9.968, 9.931, 4.69], [4.275, 4.803, 1.882], [4.63, 7.683, 1.814], [8.665, 8.196, 6.639], [5.139, 0.297, 8.61], [1.503, 5.345, 1.798], [3.839, 2.83, 7.069], [6.013, 7.416, 7.661], [2.392, 7.134, 9.771], [6.589, 2.72, 7.816], [7.503, 1.435, 5.245], [2.619, 3.995, 9.572], [8.182, 0.516, 8.249], [9.881, 2.903, 9.678], [6.569, 6.875, 0.531], [6.972, 9.866, 0.988], [2.346, 1.041, 5.425], [3.597, 5.868, 7.226], [3.029, 9.865, 0.798]], "Y": [[1.085, 1.737, 2.075], [7.194, 3.164, 1.31], [4.944, 1.621, 3.513], [1.258, 0.209, 8.566], [9.342, 6.461, 9.25], [2.116, 7.673, 3.485], [6.134, 4.737, 5.096], [1.925, 4.331, 4.658], [8.895, 7.575, 2.809], [5.195, 8.691, 5.323]]}}, "structure_relaxed_by_dft": {"cubic_cell_side_angstrom": 10.068, "positions_angstrom": {"N": [[2.959, 5.496, 2.761], [5.072, 6.463, 6.591], [6.816, 0.231, 9.319], [9.121, 9.251, 7.81], [5.059, 1.841, 7.734], [7.603, 1.543, 6.973], [3.361, 4.233, 7.992], [1.915, 5.479, 0.116], [1.514, 2.721, 9.773], [6.034, 8.429, 1.217], [5.216, 6.11, 1.299], [3.678, 0.127, 9.399], [3.113, 8.064, 1.099], [6.909, 6.914, 8.956]], "O": [[6.551, 4.061, 6.951], [6.456, 0.286, 4.736], [9.986, 4.342, 5.589], [7.994, 5.953, 4.496], [0.885, 4.018, 2.488], [1.908, 2.042, 4.236], [6.414, 1.129, 1.805], [0.626, 9.463, 3.339], [5.208, 8.962, 7.631], [3.432, 0.647, 2.145], [1.107, 0.021, 5.827], [2.502, 1.79, 6.889], [1.101, 7.887, 9.188], [9.449, 1.485, 8.845], [3.647, 0.206, 5.016], [9.002, 8.688, 5.081], [3.823, 3.77, 0.688], [9.288, 6.686, 6.779], [8.417, 9.363, 1.496], [4.421, 7.899, 3.437], [3.423, 6.884, 8.549], [5.283, 3.843, 2.791], [4.088, 3.335, 5.517], [1.419, 0.07, 0.677], [9.231, 2.516, 1.072], [2.568, 5.985, 5.994], [8.009, 6.341, 1.153], [7.066, 7.963, 6.446], [6.908, 2.722, 4.462], [9.033, 1.158, 4.611], [0.658, 6.746, 1.908], [6.906, 3.047, 9.35], [0.447, 6.594, 4.402], [9.376, 4.327, 9.154]], "Si": [[9.413, 5.792, 5.32], [9.982, 9.929, 4.701], [4.281, 4.802, 1.889], [4.647, 7.663, 1.822], [8.655, 8.209, 6.626], [5.138, 0.299, 8.607], [1.51, 5.334, 1.799], [3.829, 2.83, 7.079], [6.013, 7.412, 7.655], [2.391, 7.118, 9.788], [6.573, 2.724, 7.803], [7.525, 1.453, 5.257], [2.637, 3.984, 9.585], [8.186, 0.53, 8.245], [9.9, 2.9, 9.654], [6.582, 6.887, 0.524], [6.977, 9.864, 0.96], [2.343, 1.053, 5.431], [3.589, 5.871, 7.243], [3.035, 9.851, 0.817]], "Y": [[1.071, 1.752, 2.056], [7.179, 3.15, 1.295], [4.967, 1.615, 3.505], [1.248, 0.151, 8.594], [9.323, 6.426, 9.207], [2.135, 7.662, 3.444], [6.09, 4.737, 5.085], [1.878, 4.332, 4.696], [8.913, 7.605, 2.773], [5.178, 8.72, 5.344]]}}, "run_times": ["a learned potential's quench at 7 K/ps in LAMMPS, 4 melts to a run, 4 runs (398 to 401 atoms): 3,495 to 5,015 s each on 4 vCPUs (AMD EPYC, Intel Xeon).", "a learned potential's quench of 6 small cells in LAMMPS (78 atoms): 282 s on 4 vCPUs (AMD EPYC).", "r²SCAN relaxation, 6 runs (78 to 81 atoms): 30 to 42 s each on 16 vCPUs (AMD EPYC, Intel Xeon).", "r²SCAN single point, 6 runs (78 to 81 atoms): 6 to 10 s each on 16 vCPUs (AMD EPYC, Intel Xeon).", "HSE06 single point, 6 runs (78 to 81 atoms): 12 to 32 s each on 16 vCPUs (AMD EPYC, Intel Xeon)."]}